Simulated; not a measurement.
{"formula": "Ba2RhOF6", "space_group": "Cc", "property": "a calculation that gave no result", "of": {"calculation": "a fit to the energies of spin orders", "settings": {"transition": "Néel"}}, "method": {"name": "a fit to the energies of spin orders, for the crystal as relaxed in r²SCAN", "program": "The DFT code for the ground state"}, "notes": ["The remaining notes are on the crystal's structure and ground state.", "r²SCAN can choose the wrong magnetic order, or give one to a crystal that really has none."], "caution": "The crystal's structure or ground state is in some doubt; see the notes after the results.", "structure": {"cell": {"a": 11.445, "b": 9.377, "c": 7.035, "beta": 125.48}, "sites": [["Ba", "4a", 0, 0.1208, 0], ["Ba", "4a", 0.2022, 0.3291, 0.6559], ["Rh", "4a", 0.3762, 0.003, 0.5402], ["O", "4a", 0.368, 0.0738, 0.783], ["F", "4a", 0.0026, 0.1479, 0.3754], ["F", "4a", 0.0635, 0.4082, 0.1753], ["F", "4a", 0.1863, 0.089, 0.8893], ["F", "4a", 0.2796, 0.185, 0.3779], ["F", "4a", 0.318, 0.4619, 0.0504], ["F", "4a", 0.4762, 0.1721, 0.2089]], "relaxed_in": "r²SCAN", "starting_structure": "a guess, made by putting other elements into another crystal's structure, and relaxing or resizing it with learned potentials"}, "ground_state": {"method": "r²SCAN", "program": "dft", "energy_above_hull_meV_per_atom": 3, "magnetic_order": "antiferromagnetic"}, "notes_on_the_results": {"notes": ["The calculation in r²SCAN gave no ordering temperature. The couplings were to be fitted to the energies of collinear orders. 16 runs were made, in cells of up to 40 atoms, of which 7 are left out, for moments that changed their sizes or directions. The k-meshes have 30 to 60 points. That leaves too few to fix the couplings, so there are no values. Spins that turn over or change size with their order don't follow a Heisenberg model.", "The remaining notes are on the crystal's structure and ground state.", "In r²SCAN, a gap as narrow as this crystal's is often half the real one, or less."]}, "run_times": {"this_calculation": ["r²SCAN single point, 20 runs (spin-polarised): from 18 s (20 atoms, 60 k-points) to 1.9 min (40 atoms, 32 k-points) on 16 vCPUs (AMD EPYC), summing to 18 min."]}}